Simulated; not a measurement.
{"series": "Adsorption of the hydrides of Ge, As, Se and Br on hydroxylated hexagonal La₂O₃(0001), with 10.0 OH per nm²", "what_changes": "the element", "about": "These values are gathered from the members' own records, and the series may have further members that aren't given here. A pair of members is compared in the methods that have both. The methods disagree on it if two put it in opposite orders, each by more than any stated margin, and it's otherwise too close to tell if one is within that margin. Signs are counted likewise. A percentage is null where the mean size is within the margin. Agreement between methods doesn't show that they're right.", "quantities": [{"quantity": "adsorption energy, in eV", "methods_and_checks": ["Plane-wave PAW DFT, with one adsorbate in a periodic slab's cell. A learned potential proposed the poses, r²SCAN+rVV10 relaxed the best, and the other functionals took its lowest structure, which they relaxed again on metals and left as it was elsewhere, so another form may be lower in them. Each value is for the lowest structure found in which the adsorbate stays whole, counted from the clean slab and the free adsorbate, and is negative for binding. A member that reacted in every start, or in effect in its lowest structure, is missing. Reactions weren't searched for and no barrier was calculated, so a member with no remark on a lower product may be only metastable too. Members can also differ in their cell, as each one's coverage shows, and unlike surfaces in their slab's thickness and in how fully they're ended."], "members": [{"member": "GeH4", "note": "0.8 per nm²; H partly bonded to the surface's La at 2.90 Å; counted from a metastable form of the clean slab; its class is unchecked against measurements", "r²SCAN+rVV10": -0.35, "rev-vdW-DF2": -0.26, "RPBE-D3": -0.32, "HSE06-D3": -0.45, "ωB97M-V": -0.35}, {"member": "AsH3", "note": "0.8 per nm²; As bonded to the surface's La at 3.46 Å, with 1 La–O bond of the slab opened; counted from a metastable form of the clean slab; its class is unchecked against measurements", "r²SCAN+rVV10": -0.38, "rev-vdW-DF2": -0.3, "RPBE-D3": -0.37, "HSE06-D3": -0.52, "ωB97M-V": -0.38}, {"member": "HBr", "note": "0.8 per nm²; Br partly bonded to the surface's La at 3.72 Å; counted from a metastable form of the clean slab; the search also met a lower product of a reaction, at -2.41 eV in r²SCAN+rVV10; its class is unchecked against measurements", "r²SCAN+rVV10": -0.34, "rev-vdW-DF2": -0.27, "RPBE-D3": -0.25, "HSE06-D3": -0.38, "ωB97M-V": -0.33}], "agreement": {"margin": 0.05, "all methods": {"on_each_member's_sign": {"agree": 3, "disagree": 0}, "on_each_pair's_order": {"agree": 0, "disagree": 0, "too_close_to_tell": 3}}, "rev-vdW-DF2 against r²SCAN+rVV10": {"on_each_member's_sign": {"agree": 3, "disagree": 0}, "on_each_pair's_order": {"agree": 0, "disagree": 0, "too_close_to_tell": 3}, "mean_difference": 0.08, "mean_absolute_difference_as_percent_of_the_mean_size": 22.4, "mean_absolute_difference_in_changes_between_members_as_percent_of_their_mean_size": null}, "RPBE-D3 against r²SCAN+rVV10": {"on_each_member's_sign": {"agree": 3, "disagree": 0}, "on_each_pair's_order": {"agree": 0, "disagree": 0, "too_close_to_tell": 3}, "mean_difference": 0.0433, "mean_absolute_difference_as_percent_of_the_mean_size": 12.1, "mean_absolute_difference_in_changes_between_members_as_percent_of_their_mean_size": null}, "HSE06-D3 against r²SCAN+rVV10": {"on_each_member's_sign": {"agree": 3, "disagree": 0}, "on_each_pair's_order": {"agree": 0, "disagree": 0, "too_close_to_tell": 3}, "mean_difference": -0.0933, "mean_absolute_difference_as_percent_of_the_mean_size": 26.2, "mean_absolute_difference_in_changes_between_members_as_percent_of_their_mean_size": null}, "ωB97M-V against r²SCAN+rVV10": {"on_each_member's_sign": {"agree": 3, "disagree": 0}, "on_each_pair's_order": {"agree": 0, "disagree": 0, "too_close_to_tell": 3}, "mean_difference": 0.00333, "mean_absolute_difference_as_percent_of_the_mean_size": 0.9, "mean_absolute_difference_in_changes_between_members_as_percent_of_their_mean_size": null}}}]}